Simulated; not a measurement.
{"formula": "FrH2PO2", "space_group": "Pnma", "property": "Bader charges", "method": {"name": "r²SCAN, with Bader's analysis of the density", "program": "our DFT code", "known_error": "In our tests on over 100 crystals, our DFT code's and VASP's mean charges of an element differed by 0.01 e in the median, and by about 0.3 e at most, in perchlorates, where our DFT code's match a calculation with all the electrons."}, "notes": ["A Bader charge is not an oxidation state: in a salt it's usually smaller, and in an alloy it also counts how the atoms share the space.", "Our own script averages the atoms' charges, and gives any maximum of the density on a bond between two like atoms of a non-metal or metalloid to those atoms.", "The values leave out spin–orbit coupling.", "The remaining notes are on the crystal's structure and ground state.", "Nearly all the compounds of Fr from which the hull is built are copies of like elements' compounds, so a missing competing phase is likelier than usual.", "The gap in r²SCAN is typically 20 to 30% too narrow, by our tests."], "values": {"mean_charges_e": {"Fr": 0.92, "H": -0.6, "P": 3.43, "O": -1.57}, "mean_basin_volumes_Å3": {"Fr": 42.6, "H": 12.8, "P": 5.2, "O": 21.4}}, "structure": {"cell": {"a": 8.588, "b": 6.826, "c": 8.019}, "sites": [["Fr", "4c", 0.1322, 0.25, 0.1387], ["H", "4c", 0.2413, 0.25, 0.5514], ["H", "4c", 0.4851, 0.25, 0.9423], ["P", "4c", 0.1152, 0.25, 0.6677], ["O", "8d", 0.1179, 0.06, 0.7625]], "relaxed_in": "r²SCAN", "starting_structure": "a guess, made by putting other elements into another crystal's structure, with its cell estimated from like compounds, by learned potentials and a fit to DFT's volumes"}, "ground_state": {"method": "r²SCAN", "program": "our DFT code", "energy_above_hull_meV_per_atom": 19, "magnetic_order": "none"}, "run_times": {"this_property": ["Our DFT code, r²SCAN single point with Bader charges (24 atoms, 96 k-points): 14 s on 16 vCPUs (Intel Xeon)."]}}